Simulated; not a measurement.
{"formula": "MnGaCr4S8", "space_group": "F-43m", "property": "magnetic ground state among collinear orders", "method": {"name": "r²SCAN", "program": "dft", "known_error": "On metals of V to Ni other than oxides and halides in our tests, it told rightly whether a magnet has a net moment or is an antiferromagnet in 82 of 96, made strong magnets' net moments 14% too large on average, and gave moments to 13 of 22 that have no magnetic order. Its competing phases and elements may have used one too. Put on one zero, their energies agreed within 0.13 meV per atom in nine of ten, but about one magnetic run in fifty ended in another state."}, "notes": ["The moments are spins alone, and a site's is that within a sphere whose radius is about 0.4 of its atom's shortest bond.", "A label such as S1 counts that element's sites, in the structure's order.", "The polarisation is averaged over about 0.1 eV.", "Moments that are too large can reverse the polarisation's sign, as they do in iron.", "In our tests r²SCAN made most magnetic metals' net moments too large, a few by over half. A weak moment can be several times too large, and even a large one may not be real.", "Without a U, r²SCAN can turn an insulating sulfide or selenide with moments into a metal, as r²SCAN did GaV₄S₈ in our tests, though most such metals had no gap in HSE06 either."], "caution": "Some of these results are doubtful; see the notes after them.", "structure": {"cell": {"a": 10.06}, "sites": [["Mn", "4a", 0, 0, 0], ["Ga", "4c", 0.25, 0.25, 0.25], ["Cr", "16e", 0.6277, 0.6277, 0.6277], ["S", "16e", 0.3841, 0.3841, 0.3841], ["S", "16e", 0.8648, 0.8648, 0.8648]], "relaxed_in": "r²SCAN", "starting_structure": "a guess, made by putting other elements into another crystal's structure, and relaxing or resizing it with learned potentials"}, "values": {"magnetic_order": "ferrimagnetic", "kind_of_order_is_decided_in_this_method": true, "net_moment_μB_per_formula_unit": 7.62, "magnetisation_T": 0.35, "site_moments_μB": {"Mn": -4.01, "Cr": 2.81, "S1": -0.06, "S2": -0.07}, "spin_polarisation_at_fermi_level_percent": 78, "list_of_orders": [{"order": "the ground state's order (spins opposed in none of the Cr–Cr pairs at 3.53 Å, none at 3.60 Å and all of the Cr–Mn pairs at 4.18 Å)", "energy_meV_per_magnetic_atom": -15.3}, {"order": "parallel spins", "energy_meV_per_magnetic_atom": 0}, {"order": "spins opposed in 2/3 of the Cr–Cr pairs at 3.53 Å, none at 3.60 Å and 2/3 of the Cr–Mn pairs at 4.18 Å", "energy_meV_per_magnetic_atom": 5.8}]}, "ground_state": {"method": "r²SCAN", "program": "dft", "energy_above_hull_meV_per_atom": 13}, "notes_on_the_results": {"notes": ["By their coarse meshes of k-points, the list's energies can be several meV off.", "Spins are parallel out to 3.63 Å, and opposed in all of the Cr–Mn pairs at 4.16 Å.", "This is the lowest state found from ten collinear starts. The list's distances and energies, per Mn or Cr atom, are from rougher runs with fewer k-points, on the structure relaxed from parallel spins. With the two compared states relaxed and with the full k-points, this state lies 21 meV per Mn or Cr atom below parallel spins. The list leaves out further states, from +12.5 up.", "The ground state's Fermi level lies about 1.0 eV above a gap of about 0.4 eV, with 1 electron between them for every 14 atoms."]}}